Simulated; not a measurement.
{"subject": "Diffusion of Al along the coincidence interface of Cu(111) with N-terminated WC-type TaN(0001)", "series": ["Solutes and the host's own atoms diffusing along the coincidence interface of Cu(111) with N-terminated WC-type TaN(0001), in which the moving element changes", "Diffusion of Al along interfaces of Cu (fcc), in which the liner or cap changes"], "method": "Plane-wave PAW r²SCAN, at a cutoff of 510 eV, with no spin–orbit coupling, zero-point energy, tunnelling or entropy. The periodic cell has 147 sites and one defect, 8.8 Å from its images. Its size is fixed, as are the atoms at its second interface, 14.0 Å away through the Cu and 9.9 Å on the other side. The perfect crystal's cell has 108 sites, and meshes that are about as dense. A learned potential proposed the defect's forms and the hops between them, some of several atoms at once, from 4.5 Å into the Cu, where heights are negative, to 1.0 Å beyond the interface. The guest wasn't tried on the sites of the TaN or inside that, where it may lie lower. An optimiser of ours then relaxed on r²SCAN's forces the forms that might be lowest, and the forms and saddles of the lowest routes, aiming at 0.03 eV/Å, on 6 k-points and with a Gaussian smearing of 0.25 eV. Those runs had no spin. Hops in which atoms pass from site to site in a ring round the cell were left out. Each relaxed hop was traced from end to end, in steps that move no atom by more than about 1 Å, so a short one may have no points but its ends and its top. No frequencies were calculated. Each energy is a single point on 35 k-points, with a search for lower electronic states, extrapolated from a smearing of 0.15 eV. There the program solves a few k-points and interpolates to the rest, and the search's trials take a coarser mesh. The other methods are such single points on r²SCAN's deciding structures, on 35 k-points, scaled to their own volume of Cu: PBEsol (480 eV, lengths × 0.9964) and RPBE (480 eV, lengths × 1.0269). Lengths, charges and moments are r²SCAN's. A route is a chain of hops that carries Al on without end, at least partly along the named direction, and its migration barrier is its highest point over that defect's lowest form. A guest and its vacancy or extra atom travel together, within about half the cell's width, so routes on which they part are left out. Each activation energy counts from the lowest state in its own cell, so where the interface binds the mover it can have a higher one than the crystal and still carry more. An activation energy adds the cost of forming that defect from the lowest state of Al in the same cell, with the host's atoms taken from or given to the perfect crystal.", "known_errors": "In random cases without a gap, a second search, twice as hard and on another potential, changed the easiest direction's value by 0.03 eV on average (2% of the mean value), and by over 0.1 eV in 4 of 32, and the other direction's by 0.02 eV on average (1% of the mean value), and by over 0.1 eV in 3 of 32. In tests, mostly of metals' grain boundaries, a new search in a cell of about twice the area changed the easiest direction's value by 0.15 eV on average (8% of the mean value), and by over 0.1 eV in 7 of 12, and the other direction's by 0.13 eV on average (6% of the mean value), and by over 0.1 eV in 3 of 11. One ordered boundary or interface at 0 K isn't a real one, which is more disordered and has many routes.", "lab_check": "This sort missed its lab check, of activation energies along wires' interfaces. Differences between liners or caps were off by 0.39 eV, or 128% of their measured size. Real liners and caps are often amorphous, and ours are crystals.", "clean_interface": {"method": "r²SCAN", "surface_cells_of_wire_and_partner": [4, 3], "angle_between_their_shortest_lattice_vectors_deg": 30.0, "wire_strain_percent": 0, "partner_principal_strains_percent": [-0.6, -0.6], "wire_thickness_A": 14.0, "partner_thickness_A": 9.9, "wire_atoms_in_a_full_layer": 12, "wire_atoms_added_at_the_interface": 0, "wires_outer_layers": [{"atoms": 12, "spacing_from_the_partners_first_layer_A": 1.65}], "pairs_across_the_interface": {"Cu-N": {"shortest_A": 1.88, "within_2.44_A": {"pairs_per_nm2": 31.6, "mean_A": 2.1}}, "Cu-Ta": {"shortest_A": 2.92, "within_3.62_A": {"pairs_per_nm2": 40.6, "mean_A": 3.34}}}, "work_of_parting_one_layer_within_the_wire_J_m2": 3.32, "found_by": "learned potentials' searches over translations and the number of the wire's atoms, with the lowest forms relaxed in r²SCAN. The orientation and termination were chosen, and the interface was kept sharp."}, "in_the_perfect_crystal": [{"defect": "Al on a site", "searched": {"PET-MAD": {"starts": 5, "forms": 1}, "r²SCAN": {"forms": 1}}, "forms": [{"form": "A", "Al": {"neighbours_A": {"Cu": [2.54, 2.54, 2.54, 2.54, 2.54, 2.54, 2.54, 2.55, 2.55, 2.55, 2.55, 2.55]}, "next_atom_beyond_those_A": 3.58, "Voronoi_volume_A3": 11.7, "from_the_nearest_Cu_site_A": 0.0, "Bader_charge_e": 1.75}, "over_the_lowest_form_eV": {"r²SCAN": 0.0}}], "lowest_form_over_the_lowest_state_of_Al_here_eV": {"r²SCAN": 0.0, "PBEsol": 0.0, "RPBE": 0.0}}, {"defect": "Al in place of Cu, with one Cu vacancy", "searched": {"PET-MAD": {"starts": 20, "forms": 8, "paths": 22}, "r²SCAN": {"forms": 8, "paths": 2, "further_tops_looked_at": 5}}, "forms": [{"form": "A", "Al": {"neighbours_A": {"Cu": [2.51, 2.51, 2.51, 2.51, 2.53, 2.53, 2.57, 2.57, 2.57, 2.57, 2.6]}, "next_atom_beyond_those_A": 3.5, "Voronoi_volume_A3": 12.6, "from_the_nearest_Cu_site_A": 0.07, "Bader_charge_e": 1.7}, "emptiest_Cu_site_before_it_was_emptied": {"neighbours_A": {"Cu": [2.53, 2.53, 2.53, 2.53, 2.53, 2.53, 2.53, 2.53, 2.53, 2.53, 2.53, 2.53]}, "next_atom_beyond_those_A": 3.58, "Voronoi_volume_A3": 11.4}, "nearest_atom_to_that_site_now_A": 2.46, "Al_to_that_A": 2.46, "over_the_lowest_form_eV": {"r²SCAN": 0.0}}, {"form": "B", "Al": {"neighbours_A": {"Cu": [2.54, 2.54, 2.54, 2.54, 2.54, 2.54, 2.54, 2.54, 2.55, 2.55, 2.55, 2.55]}, "next_atom_beyond_those_A": 3.58, "Voronoi_volume_A3": 11.6, "from_the_nearest_Cu_site_A": 0.02, "Bader_charge_e": 1.77}, "emptiest_Cu_site_before_it_was_emptied": {"neighbours_A": {"Cu": [2.53, 2.53, 2.53, 2.53, 2.53, 2.53, 2.53, 2.53, 2.53, 2.53, 2.53, 2.53]}, "next_atom_beyond_those_A": 3.58, "Voronoi_volume_A3": 11.4}, "nearest_atom_to_that_site_now_A": 2.49, "Al_to_that_A": 3.56, "over_the_lowest_form_eV": {"r²SCAN": 0.02}}], "lowest_form_over_the_lowest_state_of_Al_here_eV": {"r²SCAN": 1.13, "PBEsol": 1.2, "RPBE": 0.99}, "main_hops": [{"hop": 1, "between_forms": ["A", "A"], "atoms_that_move_A": [["Al", 2.38]], "Al_at_the_top": {"neighbours_A": {"Cu": [2.35, 2.35, 2.35, 2.35, 2.73, 2.73, 2.73, 2.73]}, "next_atom_beyond_those_A": 3.31, "Voronoi_volume_A3": 14.5, "Bader_charge_e": 1.72}, "top_over_its_two_ends_eV": {"r²SCAN": [0.68, 0.68]}, "top_over_the_lowest_form_eV": {"r²SCAN": 0.68}}, {"hop": 2, "between_forms": ["A", "B"], "atoms_that_move_A": [["Cu", 2.46]], "Cu_at_the_top": {"neighbours_A": {"Cu": [2.33, 2.34, 2.35, 2.35, 2.7, 2.72, 2.74], "Al": [2.7]}, "next_atom_beyond_those_A": 3.29, "Voronoi_volume_A3": 14.4, "Bader_charge_e": 0.02}, "top_over_its_two_ends_eV": {"r²SCAN": [0.76, 0.74]}, "top_over_the_lowest_form_eV": {"r²SCAN": 0.76}}], "lowest_route_in_any_direction": {"hops_in_a_repeat": 7, "repeat_A": 2.53, "highest_hop": 2, "migration_barrier_eV": {"r²SCAN": 0.76, "PBEsol": 0.78, "RPBE": 0.65}}}, {"defect": "Al as an interstitial, or on a site beside an interstitial Cu atom", "not_calculated": "The learned potential put this defect's forms, and any routes that it found, over 1 eV above another's."}], "at_the_interface": [{"defect": "Al on a site", "searched": {"PET-MAD": {"starts": 20, "forms": 4}, "r²SCAN": {"forms": 1}}, "forms": [{"form": "A", "Al": {"height_A": -0.6, "neighbours_A": {"N": [1.95, 1.95]}, "next_atom_beyond_those_A": 2.53, "Voronoi_volume_A3": 10.7, "from_the_nearest_Cu_site_A": 0.18, "Bader_charge_e": 2.09}, "over_the_lowest_form_eV": {"r²SCAN": 0.0}}], "lowest_form_over_the_lowest_state_of_Al_here_eV": {"r²SCAN": 0.0, "PBEsol": 0.0, "RPBE": 0.0}}, {"defect": "Al in place of Cu, with one Cu vacancy", "searched": {"PET-MAD": {"starts": 96, "forms": 66, "paths": 95}, "r²SCAN": {"forms": 7, "paths": 8, "further_tops_looked_at": 5}}, "forms": [{"form": "A", "Al": {"height_A": -0.57, "neighbours_A": {"N": [1.9, 1.96]}, "next_atom_beyond_those_A": 2.49, "Voronoi_volume_A3": 11.3, "from_the_nearest_Cu_site_A": 0.27, "Bader_charge_e": 2.07}, "emptiest_Cu_site_before_it_was_emptied": {"height_A": -0.77, "neighbours_A": {"N": [2.13, 2.14]}, "next_atom_beyond_those_A": 2.48, "Voronoi_volume_A3": 10.9}, "nearest_atom_to_that_site_now_A": 2.15, "Al_to_that_A": 2.41, "over_the_lowest_form_eV": {"r²SCAN": 0.0}}, {"form": "B", "Al": {"height_A": -0.57, "neighbours_A": {"N": [1.9, 1.96]}, "next_atom_beyond_those_A": 2.49, "Voronoi_volume_A3": 11.2, "from_the_nearest_Cu_site_A": 0.27, "Bader_charge_e": 2.08}, "emptiest_Cu_site_before_it_was_emptied": {"height_A": -0.77, "neighbours_A": {"N": [2.13, 2.14]}, "next_atom_beyond_those_A": 2.48, "Voronoi_volume_A3": 10.9}, "nearest_atom_to_that_site_now_A": 2.15, "Al_to_that_A": 2.4, "over_the_lowest_form_eV": {"r²SCAN": 0.01}}, {"form": "C", "Al": {"height_A": -0.6, "neighbours_A": {"N": [1.93, 1.97]}, "next_atom_beyond_those_A": 2.47, "Voronoi_volume_A3": 11.3, "from_the_nearest_Cu_site_A": 0.19, "Bader_charge_e": 2.06}, "emptiest_Cu_site_before_it_was_emptied": {"height_A": -0.77, "neighbours_A": {"N": [2.13, 2.14]}, "next_atom_beyond_those_A": 2.48, "Voronoi_volume_A3": 10.9}, "nearest_atom_to_that_site_now_A": 2.14, "Al_to_that_A": 2.47, "over_the_lowest_form_eV": {"r²SCAN": 0.07}}], "lowest_form_over_the_lowest_state_of_Al_here_eV": {"r²SCAN": 0.19, "PBEsol": 0.29, "RPBE": 0.07}, "main_hops": [{"hop": 1, "between_forms": ["B", "one that isn't listed"], "atoms_that_move_A": [["Al", 2.32]], "Al_at_the_top": {"height_A": -0.61, "neighbours_A": {"N": [1.83, 2.14], "Cu": [2.26]}, "next_atom_beyond_those_A": 2.5, "Voronoi_volume_A3": 12.8, "Bader_charge_e": 2.09}, "top_over_the_lowest_form_eV": {"r²SCAN": 0.75}}, {"hop": 2, "between_forms": ["C", "A"], "atoms_that_move_A": [["Al", 2.33]], "Al_at_the_top": {"height_A": -0.91, "neighbours_A": {"N": [1.82]}, "next_atom_beyond_those_A": 2.33, "Voronoi_volume_A3": 13.3, "Bader_charge_e": 1.99}, "top_over_its_two_ends_eV": {"r²SCAN": [0.75, 0.82]}, "top_over_the_lowest_form_eV": {"r²SCAN": 0.82}}], "lowest_route_along_[-101]": {"hops_in_a_repeat": 12, "repeat_A": {"[-101]": 5.06, "[1-21]": 0.0}, "highest_hop": 2, "migration_barrier_eV": {"r²SCAN": 0.82, "PBEsol": 0.81, "RPBE": 0.59}}, "lowest_route_along_[1-21]": {"hops_in_a_repeat": 12, "repeat_A": {"[-101]": 2.53, "[1-21]": 4.38}, "highest_hop": 2, "migration_barrier_eV": {"r²SCAN": 0.82, "PBEsol": 0.81, "RPBE": 0.59}}}, {"defect": "Al as an interstitial, or on a site beside an interstitial Cu atom", "not_calculated": "The learned potential put this defect's forms, and any routes that it found, over 1 eV above another's."}], "result": {"in the perfect crystal": {"carried_in_r²SCAN_by": "Al in place of Cu, with one Cu vacancy", "activation_energy_eV": {"r²SCAN": 1.88, "PBEsol": 1.98, "RPBE": 1.64}}, "along [-101]": {"carried_in_r²SCAN_by": "Al in place of Cu, with one Cu vacancy", "activation_energy_eV": {"r²SCAN": 1.01, "PBEsol": 1.1, "RPBE": 0.66}}, "along [1-21]": {"carried_in_r²SCAN_by": "Al in place of Cu, with one Cu vacancy", "activation_energy_eV": {"r²SCAN": 1.01, "PBEsol": 1.1, "RPBE": 0.66}}, "segregation_energy_eV_negative_if_bound": {"r²SCAN": -0.68, "PBEsol": -0.69, "RPBE": -0.57}, "easiest_top_over_the_lowest_state_in_the_perfect_crystal_eV": {"r²SCAN": 0.34, "PBEsol": 0.41, "RPBE": 0.08}, "easiest_direction_less_the_perfect_crystal_eV": {"r²SCAN": -0.87, "PBEsol": -0.88, "RPBE": -0.98}, "agreement": "The methods agree on the sign. In r²SCAN, PBEsol and RPBE the activation energy is lower along the interface. They span 0.11 eV, or 11% of the largest.", "with_the_segregation_energy_counted": {"about": "That difference plus the segregation energy is the change in the activation energy of the flux of Al, while it's dilute and in equilibrium with the perfect crystal. A strongly bound one soon fills its sites, and then gains less.", "easiest_direction_less_the_perfect_crystal_eV": {"r²SCAN": -1.54, "PBEsol": -1.57, "RPBE": -1.55}, "agreement": "The methods agree on the sign. In r²SCAN, PBEsol and RPBE that flux has a lower activation energy along the interface. They span 0.03 eV, or 2% of the largest."}, "log10_rates": {"about": "The common logarithm of (kT/h) exp(−E/kT), per second, with that activation energy as E. The prefactor is assumed, and entropies and correlation are left out, so it may be off by a few powers of ten.", "at_100_C": {"easiest direction": {"r²SCAN": -0.8, "PBEsol": -2.0, "RPBE": 4.0, "spread": 6.0}, "perfect crystal": {"r²SCAN": -12.5, "PBEsol": -13.9, "RPBE": -9.3, "spread": 4.6}}, "at_400_C": {"easiest direction": {"r²SCAN": 5.6, "PBEsol": 4.9, "RPBE": 8.2, "spread": 3.3}, "perfect crystal": {"r²SCAN": -0.9, "PBEsol": -1.7, "RPBE": 0.9, "spread": 2.6}}}}, "structures": {"of": "Al in place of Cu, with one Cu vacancy, at the interface, relaxed in r²SCAN", "cell_A": [[7.5849, 4.3791, 0.0], [-7.5849, 4.3791, 0.0], [0.0, 0.0, 23.9352]], "interface_at_z_A": 11.97, "symbols": "Ta Ta Ta N N N Ta Ta Ta N N N Ta Ta Ta N N N Cu Cu Cu Cu Cu Cu Cu Cu Cu Cu Cu Cu N N N Ta Ta Ta N N N Ta Ta Ta N N N N N N Ta Ta Ta N N N Ta Ta Ta N N N N N N Ta Ta Ta N N N Ta Ta Ta N N N Cu Cu Cu Cu Cu Cu Cu Cu Cu Cu Cu Cu Cu Cu Cu Cu Cu Cu Cu Cu Cu Cu Cu Cu Cu Cu Cu Cu Cu Cu Cu Cu Cu Cu Cu Cu Cu Cu Cu Cu Cu Cu Cu Cu Cu Cu Cu Cu Cu Cu Cu Cu Cu Cu Cu Cu Cu Cu Cu Cu Cu Cu Cu Cu Cu Cu Cu Cu Cu Cu Al", "lowest_form_A": [[-1.68, 2.92, 19.83], [3.37, 0.01, 19.83], [0.84, 1.46, 19.83], [1.68, 2.92, 20.98], [1.68, 0.0, 21.09], [-0.84, 1.46, 21.1], [-4.21, 7.3, 19.83], [0.84, 4.39, 19.83], [-1.69, 5.84, 19.83], [-0.84, 7.3, 20.98], [-0.84, 4.38, 21.09], [-3.37, 5.84, 21.1], [0.85, 7.3, 19.83], [5.9, 4.39, 19.83], [3.37, 5.84, 19.83], [4.21, 7.3, 20.98], [4.21, 4.38, 21.09], [1.68, 5.84, 21.1], [1.68, 2.92, 22.86], [2.97, 0.68, 22.65], [0.45, 0.78, 22.65], [-0.9, 2.92, 22.65], [-0.84, 7.3, 22.86], [0.45, 5.06, 22.65], [-2.08, 5.16, 22.65], [-3.43, 7.3, 22.65], [4.21, 7.3, 22.86], [5.5, 5.06, 22.65], [2.98, 5.16, 22.65], [1.63, 7.3, 22.65], [1.69, 2.88, 12.84], [1.75, 0.01, 12.73], [-0.86, 1.48, 12.77], [-1.68, 2.92, 14.01], [3.38, -0.02, 14.07], [0.82, 1.45, 13.98], [1.68, 2.92, 15.5], [1.68, -0.0, 15.5], [-0.84, 1.46, 15.5], [3.37, 2.92, 16.92], [3.37, 0.0, 16.93], [0.84, 1.46, 16.92], [1.68, 2.92, 18.34], [1.68, 0.0, 18.34], [-0.84, 1.46, 18.34], [-0.84, 7.3, 12.85], [-0.85, 4.38, 12.75], [-3.42, 5.8, 12.71], [-4.21, 7.31, 14.01], [0.84, 4.38, 14.01], [-1.7, 5.84, 14.01], [-0.84, 7.3, 15.5], [-0.84, 4.38, 15.5], [-3.37, 5.84, 15.5], [0.84, 7.3, 16.92], [0.84, 4.38, 16.92], [-1.68, 5.84, 16.92], [-0.84, 7.3, 18.34], [-0.84, 4.38, 18.34], [-3.37, 5.84, 18.34], [4.2, 7.32, 12.88], [4.21, 4.38, 12.75], [1.69, 5.84, 12.75], [0.85, 7.31, 14.0], [5.9, 4.38, 13.99], [3.37, 5.83, 14.01], [4.22, 7.29, 15.52], [4.21, 4.38, 15.5], [1.68, 5.84, 15.5], [5.9, 7.3, 16.92], [5.9, 4.38, 16.92], [3.37, 5.84, 16.92], [4.21, 7.3, 18.34], [4.21, 4.38, 18.34], [1.68, 5.84, 18.34], [2.96, 2.18, 0.84], [4.23, 0.02, 0.84], [1.68, 0.01, 0.78], [0.4, 2.2, 0.84], [-0.84, 1.47, 2.91], [-2.1, 3.66, 2.89], [0.42, 3.67, 2.89], [1.68, 1.47, 2.89], [0.43, 0.75, 4.97], [-0.84, 2.94, 4.96], [1.69, 2.94, 4.96], [2.96, 0.75, 4.97], [1.7, 0.03, 7.03], [0.43, 2.21, 7.03], [2.97, 2.22, 7.03], [4.22, 0.03, 7.05], [0.4, 3.68, 9.07], [1.7, 1.48, 9.09], [-0.81, 1.49, 9.14], [-2.08, 3.69, 9.08], [1.69, 2.96, 10.97], [-0.83, 2.88, 11.23], [0.43, 6.56, 0.84], [1.7, 4.4, 0.84], [-0.84, 4.39, 0.78], [-2.13, 6.58, 0.84], [-3.37, 5.85, 2.91], [-4.63, 8.04, 2.89], [-2.11, 8.05, 2.89], [-0.85, 5.85, 2.89], [-2.11, 5.13, 4.96], [-3.37, 7.32, 4.96], [-0.84, 7.32, 4.96], [0.42, 5.13, 4.95], [-0.84, 4.41, 7.0], [-2.11, 6.59, 7.03], [0.44, 6.59, 7.02], [1.69, 4.42, 7.03], [-2.11, 8.07, 9.07], [-0.82, 5.86, 9.07], [-3.38, 5.87, 9.18], [-4.62, 8.09, 9.06], [-0.82, 7.32, 10.98], [0.46, 5.08, 11.2], [-2.06, 5.17, 11.19], [-3.38, 7.4, 11.16], [5.48, 6.56, 0.84], [6.76, 4.4, 0.84], [4.21, 4.39, 0.78], [2.93, 6.58, 0.84], [1.69, 5.86, 2.91], [0.43, 8.04, 2.89], [2.95, 8.05, 2.9], [4.21, 5.85, 2.89], [2.95, 5.13, 4.96], [1.69, 7.32, 4.97], [4.22, 7.32, 4.97], [5.48, 5.13, 4.96], [4.22, 4.41, 7.01], [2.96, 6.6, 7.05], [5.49, 6.6, 7.03], [6.75, 4.41, 7.03], [2.93, 8.08, 9.13], [4.26, 5.85, 9.09], [1.7, 5.88, 9.15], [0.43, 8.08, 9.07], [4.24, 7.35, 11.0], [5.62, 5.11, 11.21], [3.0, 5.22, 11.21], [1.61, 7.34, 11.19], [2.84, 0.8, 11.4]], "top_of_the_easiest_route_A": [[-1.68, 2.92, 19.83], [3.37, 0.01, 19.83], [0.84, 1.46, 19.83], [1.68, 2.92, 20.98], [1.68, 0.0, 21.09], [-0.84, 1.46, 21.1], [-4.21, 7.3, 19.83], [0.84, 4.39, 19.83], [-1.69, 5.84, 19.83], [-0.84, 7.3, 20.98], [-0.84, 4.38, 21.09], [-3.37, 5.84, 21.1], [0.85, 7.3, 19.83], [5.9, 4.39, 19.83], [3.37, 5.84, 19.83], [4.21, 7.3, 20.98], [4.21, 4.38, 21.09], [1.68, 5.84, 21.1], [1.68, 2.92, 22.86], [2.97, 0.68, 22.65], [0.45, 0.78, 22.65], [-0.9, 2.92, 22.65], [-0.84, 7.3, 22.86], [0.45, 5.06, 22.65], [-2.08, 5.16, 22.65], [-3.43, 7.3, 22.65], [4.21, 7.3, 22.86], [5.5, 5.06, 22.65], [2.98, 5.16, 22.65], [1.63, 7.3, 22.65], [1.69, 2.91, 12.87], [1.68, -0.02, 12.76], [-0.84, 1.47, 12.77], [-1.69, 2.92, 14.01], [3.38, 0.02, 14.01], [0.84, 1.46, 14.03], [1.68, 2.92, 15.51], [1.68, 0.0, 15.5], [-0.85, 1.46, 15.5], [3.37, 2.92, 16.92], [3.37, 0.0, 16.92], [0.84, 1.46, 16.92], [1.68, 2.92, 18.34], [1.68, 0.0, 18.34], [-0.84, 1.46, 18.34], [-0.82, 7.3, 12.87], [-0.85, 4.39, 12.77], [-3.35, 5.85, 12.77], [-4.21, 7.3, 14.01], [0.84, 4.38, 14.02], [-1.69, 5.84, 14.02], [-0.85, 7.3, 15.51], [-0.85, 4.38, 15.51], [-3.37, 5.84, 15.51], [0.84, 7.3, 16.92], [0.84, 4.38, 16.92], [-1.69, 5.84, 16.93], [-0.84, 7.3, 18.34], [-0.84, 4.38, 18.34], [-3.37, 5.84, 18.34], [4.19, 7.31, 12.83], [4.22, 4.38, 12.75], [1.68, 5.82, 12.77], [0.85, 7.29, 14.01], [5.89, 4.39, 14.01], [3.37, 5.84, 14.0], [4.21, 7.3, 15.5], [4.21, 4.38, 15.5], [1.68, 5.84, 15.5], [5.9, 7.3, 16.92], [5.9, 4.38, 16.92], [3.37, 5.84, 16.92], [4.21, 7.3, 18.34], [4.21, 4.38, 18.34], [1.68, 5.84, 18.34], [2.96, 2.17, 0.84], [4.23, 0.02, 0.84], [1.69, 0.0, 0.77], [0.4, 2.2, 0.84], [-0.83, 1.47, 2.91], [-2.09, 3.66, 2.88], [0.43, 3.66, 2.89], [1.69, 1.46, 2.89], [0.43, 0.74, 4.96], [-0.82, 2.93, 4.95], [1.7, 2.92, 4.96], [2.96, 0.74, 4.94], [1.71, 0.02, 6.99], [0.44, 2.2, 7.04], [2.97, 2.19, 7.06], [4.26, 0.03, 6.96], [0.44, 3.69, 9.08], [1.72, 1.45, 9.12], [-0.86, 1.51, 9.12], [-2.05, 3.72, 9.03], [1.67, 2.95, 11.01], [0.24, 0.94, 11.19], [-0.9, 3.07, 11.18], [0.43, 6.55, 0.84], [1.71, 4.4, 0.84], [-0.84, 4.38, 0.78], [-2.12, 6.58, 0.84], [-3.36, 5.84, 2.9], [-4.62, 8.03, 2.88], [-2.1, 8.04, 2.89], [-0.83, 5.84, 2.88], [-2.08, 5.12, 4.94], [-3.35, 7.3, 4.96], [-0.82, 7.31, 4.97], [0.45, 5.12, 4.96], [-0.8, 4.4, 7.0], [-2.08, 6.57, 7.04], [0.46, 6.6, 7.05], [1.72, 4.39, 7.03], [-2.1, 8.02, 9.1], [-0.8, 5.85, 9.1], [-3.37, 5.84, 9.16], [-4.61, 8.07, 9.1], [-0.76, 7.35, 11.01], [0.5, 5.19, 11.23], [-2.12, 5.23, 11.23], [-3.48, 7.26, 11.23], [5.49, 6.55, 0.84], [6.76, 4.4, 0.84], [4.22, 4.38, 0.78], [2.93, 6.58, 0.84], [1.7, 5.85, 2.9], [0.44, 8.04, 2.89], [2.96, 8.04, 2.88], [4.22, 5.84, 2.88], [2.97, 5.11, 4.94], [1.7, 7.31, 4.95], [4.23, 7.31, 4.93], [5.49, 5.12, 4.96], [4.24, 4.38, 7.0], [2.97, 6.55, 6.97], [5.5, 6.59, 7.01], [6.76, 4.4, 7.04], [3.04, 8.0, 8.92], [4.24, 5.81, 9.05], [1.71, 5.89, 9.15], [0.48, 8.1, 9.11], [4.29, 7.32, 10.94], [5.42, 5.06, 11.19], [2.94, 5.25, 11.21], [2.26, -0.25, 11.05]]}, "run_times": ["search for forms and paths on the learned potential PET-MAD, 14 runs (107 to 147 atoms): 2 to 5,005 s each on 8 vCPUs (AMD EPYC, Intel Xeon).", "search for forms and paths on the learned potential PET-MAD, 2 runs (146 to 148 atoms): 1,600 to 10,898 s each on 16 vCPUs (AMD EPYC).", "r²SCAN relaxations of forms, paths and saddles in the DFT code, 24 runs (107 to 147 atoms): 120 to 2,532 s each on 8 vCPUs (AMD EPYC, Intel Xeon).", "r²SCAN single point, with a search for lower electronic states, in the DFT code, 12 runs (107 to 147 atoms): 37 to 71 s each on one H100.", "PBEsol stresses of the perfect crystal, for its lattice, in the DFT code (1 atoms): 4 s on 16 vCPUs (AMD EPYC).", "PBEsol single point, with a search for lower electronic states, in the DFT code, 9 runs (107 to 147 atoms): 21 to 34 s each on one H100.", "RPBE stresses of the perfect crystal, for its lattice, in the DFT code (1 atoms): 5 s on 16 vCPUs (AMD EPYC).", "RPBE single point, with a search for lower electronic states, in the DFT code, 9 runs (107 to 147 atoms): 24 to 44 s each on one H100.", "r²SCAN relaxations of forms, paths and saddles in the DFT code, in which at least one calculation stopped for want of memory, 5 runs: 804 to 1,215 s each on 8 vCPUs (AMD EPYC, Intel Xeon).", "r²SCAN relaxations of forms, paths and saddles in the DFT code, 5 runs (146 atoms): 847 to 1,298 s each on 16 vCPUs (Intel Xeon).", "r²SCAN single point, with a search for lower electronic states, in the DFT code (147 atoms): 881 s on 16 vCPUs (AMD EPYC).", "PBEsol single point, with a search for lower electronic states, in the DFT code (147 atoms): 477 s on 16 vCPUs (AMD EPYC).", "RPBE single point, with a search for lower electronic states, in the DFT code (147 atoms): 590 s on 16 vCPUs (AMD EPYC)."]}